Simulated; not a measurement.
{"property": "local vibrational modes of a defect", "host": "bixbyite Y₂O₃", "formula": "Y2O3", "defect": "N on a site of O paired with an interstitial H", "symbol": "N_O–H_i", "charge": "0", "space_group_of_the_host": "Ia-3", "series": ["Local modes of an interstitial H paired with another defect, in bixbyite Y₂O₃", "Local modes of N_O–H_i in bixbyite Y₂O₃, by charge", "Local modes of N_O–H_i(0) across hosts"], "method": "Every value is calculated by DFT, and not measured, in the plane-wave PAW program VASP 6.6.1, and is in the meta-GGA r²SCAN unless it's under another method's name. The cell has 80 sites, on the lattice of r²SCAN in our DFT code, with one mean-value k-point, a cutoff of 500 eV and the PAW files H_GW, N_GW_new, O_GW_new and Y_sv. Each run began with a rough one in PBEsol. The form and spin that it starts from were the lowest at this charge in HSE06, in a search of many sites, shapes and spins in our DFT code, on an earlier build, in which this charge is stable for some Fermi levels. That leaves out states whose carrier spreads into the host's bands. Such a search misses a lower form in about 4% of cases. r²SCAN relaxed that start, and moved each light atom (H#2 and N#1) by ±0.02 Å along three axes. The other force constants began as the perfect supercell's in r²SCAN, with guessed springs for new bonds. Those that a local mode needs were then calculated, by further moves along it, until at least 95% of it lay along calculated moves. That analysis is by our own code. To compare methods, the screened hybrid HSE06 and the GGAs PBEsol and RPBE were each set to relax the defect in that cell, and to move it there along the highest of those modes, up to three (only the highest of a degenerate set), allowing for a small change in their shape. All keep that one lattice. Each method's own would change its values. A stretch's anharmonic levels solve Schrödinger's equation on r²SCAN's curve along that mode alone. That leaves out its coupling to bends, rotation and the neighbours' own motion, which matters most for H between two atoms or in a strong hydrogen bond. There is no dispersion term, spin–orbit coupling, temperature or zero-point expansion of the lattice.", "lab_check": "For modes of H, r²SCAN passed a check against 43 measured lines, mostly stretches, in Si, Ge, III–V and II–VI compounds and oxides. Taking the anharmonic fundamental where one is given, it was 3.3% off on average and 12% at worst, and its changes between defects in one host were 15% off, with the right sign in all 61 that were over 3%. Ten of those stretches have only a harmonic value, which was 5% too high on average. With the same anharmonic shifts, HSE06 was about 4% off (mostly too high), PBEsol 6% (mostly too low) and RPBE 3%. For modes of heavier atoms, r²SCAN passed a check against 45 measured lines in semiconductors, with none in an oxide. It found no mode for one. Its harmonic values of the rest were 2.0% off on average and 9% at worst, and its changes between defects in one host were 8% off, with the right sign in 269 of the 270 that were over 3%. HSE06 was about 2% off, and PBEsol and RPBE 3 to 4% too low. Over both H and heavier atoms, 45 isotope shifts were 4.6% off. Most of the measured lines were read in abstracts, reviews and tables, and no mode in a gap of the host's bands was among them.", "known_error": "In 95 defects in oxides, nitrides and other crystals with wide gaps, a cell of about twice this size changed local modes by 0.5% on average and 2.6% at most, but for one that relaxed otherwise. A 2×2×2 k-mesh changed those of about 120 defects by 0.2% on average and 3% at most. Harder PAW files at 950 eV changed 115 defects' modes by 0.5% on average and 7% at most. Moving every atom changed three defects' by at most 0.2%. A mode near a band's edge can count as local in one cell and not in another, and one can be missed if it's weakly localised, above all in a gap, or if it lies mostly on a displaced neighbour. Under 1,000 cm⁻¹ HSE06's values, which come from its forces, are now and then rough. ", "definitions": "A local mode here lies outside the perfect crystal's phonon bands (over 1% above their top, or in a gap and 2.5% clear of them), and has at least 30% of its kinetic energy on the light atoms and their neighbours. The defect's other atoms may have modes of their own, which are given apart, and only where they were calculated and lie over 2% above the bands. The point group is that of the atoms within about 3 Å of the defect, to 0.05 Å. Modes that it makes degenerate are given as one, at their mean, since the cell's shape and its k-points can split them, and can lower the point group too. Wavenumbers are harmonic unless they're called anharmonic, and are for each element's commonest isotope. Whether a mode shows in infrared absorption or Raman scattering isn't calculated. A light atom's force constants and own wavenumbers are with every other atom held, along its three principal axes, and aren't lines of a spectrum. Its quartiles are those of the wavenumbers among which its kinetic energy along that axis is shared once all atoms move. Inside the host's bands these are rough, since they rest mostly on the perfect crystal's force constants, and are no sharp lines. A small v is a vacancy.", "structure_in_r²SCAN": {"shape": "One N lies on a 4-fold site of O, with 1 H at 1.03 Å, 4 Y at 2.31 to 2.40 Å and 1 O at 2.96 Å. One H lies between the sites, with 1 N at 1.03 Å, 1 O at 2.18 Å and 3 Y at 2.36 to 2.50 Å. Those two atoms are 1.03 Å apart.", "point_group": "C1", "atoms_Å": {"N#1": "0.000 0.000 0.000", "H#2": "0.659 -0.510 -0.608", "Y#3": "1.096 1.770 -1.006", "Y#4": "0.740 -1.387 1.728", "Y#5": "-1.646 -1.389 -0.969", "Y#6": "-1.541 1.297 1.296", "O#7": "2.217 0.060 -2.024"}, "largest_force_left_eV/Å": 0.002}, "electrons_in_r²SCAN": {"net_spin_μB": 0, "least_gap_within_one_spin_at_the_k_point_eV": 4.61, "energies_of_other_net_spins_above_it_unrelaxed_eV": {"2 μB": 4.83}}, "top_of_the_host's_phonon_bands_in_r²SCAN": "619 cm⁻¹, from the force constants of a perfect cell of 160 sites. Those lack the long-range field of the longest longitudinal optical waves, which may lie higher, or in a gap. Without that field a gap among the optical bands can also close, and a mode in it then isn't listed.", "local_modes": [{"r²SCAN_wavenumber_cm⁻¹": 3279, "degeneracy": 1, "lies": "430% above the host's phonon bands", "motion": "It mainly stretches N#1–H#2.", "shares_of_its_kinetic_energy": {"H#2": 0.94, "N#1": 0.07}, "moves_for_a_longest_of_1": {"N#1": "-0.05 0.04 0.04", "H#2": "0.64 -0.50 -0.59"}, "changes_of_bonds_with_those_moves": {"N#1–H#2": 1.07, "H#2–Y#3": 0.27, "H#2–Y#5": 0.33, "H#2–Y#4": 0.35}, "direction_of_H#2's_move": "6° from a ⟨111⟩ direction", "isotopes_in_r²SCAN": [{"change": "D in place of H at H#2", "wavenumber_cm⁻¹": 2395, "shift_cm⁻¹": -884.4, "ratio_of_H's_to_D's": 1.369}, {"change": "¹⁵N in place of ¹⁴N at N#1", "wavenumber_cm⁻¹": 3272, "shift_cm⁻¹": -7.1}], "anharmonic_in_r²SCAN": {"fundamental_cm⁻¹": 3127, "change_from_the_harmonic_%": -4.6, "first_overtone_cm⁻¹": 6099, "fundamental_with_D_cm⁻¹": 2314, "ratio_of_H's_to_D's": 1.351, "change_in_N#1–H#2_in_Å_and_energy_in_eV": ["-0.266 2.539", "-0.133 0.447", "0.000 0.000", "0.133 0.249", "0.266 0.769", "0.399 1.355"]}, "by_method_cm⁻¹": {"r²SCAN": 3279, "HSE06": 3327, "PBEsol": 3140, "RPBE": 3213}, "methods'_range_as_%_of_their_mean": 5.8}, {"r²SCAN_wavenumber_cm⁻¹": 898, "degeneracy": 1, "lies": "45% above the host's phonon bands", "motion": "H#2 moves across its bond to N#1: a bend, or wag.", "shares_of_its_kinetic_energy": {"H#2": 0.96, "N#1": 0.02}, "moves_for_a_longest_of_1": {"H#2": "-0.34 -0.87 0.36"}, "changes_of_bonds_with_those_moves": {"H#2–Y#3": 0.97, "H#2–Y#5": -0.57, "H#2–Y#4": -0.63}, "direction_of_H#2's_move": "25° from a ⟨111⟩ direction", "isotopes_in_r²SCAN": [{"change": "D in place of H at H#2", "no_value": "It then mixes with other modes, or no longer counts as local."}, {"change": "¹⁵N in place of ¹⁴N at N#1", "wavenumber_cm⁻¹": 898, "shift_cm⁻¹": -0.7}], "by_method_cm⁻¹": {"r²SCAN": 898, "HSE06": 902, "PBEsol": 876, "RPBE": 879}, "methods'_range_as_%_of_their_mean": 2.9}, {"r²SCAN_wavenumber_cm⁻¹": 714, "degeneracy": 1, "lies": "15% above the host's phonon bands", "motion": "H#2 moves across its bond to N#1: a bend, or wag.", "shares_of_its_kinetic_energy": {"H#2": 0.91, "N#1": 0.04}, "moves_for_a_longest_of_1": {"N#1": "-0.04 0.01 -0.04", "H#2": "0.69 0.03 0.72"}, "changes_of_bonds_with_those_moves": {"H#2–Y#5": 0.76, "H#2–Y#4": -0.69}, "direction_of_H#2's_move": "2° from a ⟨110⟩ direction", "isotopes_in_r²SCAN": [{"change": "D in place of H at H#2", "no_value": "It then mixes with other modes, or no longer counts as local."}, {"change": "¹⁵N in place of ¹⁴N at N#1", "wavenumber_cm⁻¹": 713, "shift_cm⁻¹": -1.0}], "by_method_cm⁻¹": {"r²SCAN": 714, "HSE06": 729, "PBEsol": 700, "RPBE": 699}, "methods'_range_as_%_of_their_mean": 4.2}], "light_atoms_in_r²SCAN": [{"atom": "H#2", "neighbours_Å": {"N#1": 1.032, "Y#3": 2.356, "Y#5": 2.493, "Y#4": 2.497}, "nearest_N_O_or_F_that_it_faces": "O#7, at 2.18 Å from it and 3.00 Å from N#1, with an angle of 135° at the H", "principal_axes": [{"axis": "-0.64 0.50 0.59", "force_constant_eV/Å²": 37.3, "own_wavenumber_cm⁻¹": 3172, "quartiles_cm⁻¹": [3280, 3280, 3280]}, {"axis": "-0.35 -0.87 0.36", "force_constant_eV/Å²": 2.91, "own_wavenumber_cm⁻¹": 886, "quartiles_cm⁻¹": [900, 900, 900]}, {"axis": "0.69 0.02 0.73", "force_constant_eV/Å²": 1.78, "own_wavenumber_cm⁻¹": 694, "quartiles_cm⁻¹": [710, 710, 710]}], "harmonic_zero_point_energy_saved_by_D_meV": 84}, {"atom": "N#1", "neighbours_Å": {"H#2": 1.032, "Y#3": 2.312, "Y#4": 2.336, "Y#5": 2.361, "Y#6": 2.395}, "principal_axes": [{"axis": "-0.64 0.49 0.59", "force_constant_eV/Å²": 43.8, "own_wavenumber_cm⁻¹": 922, "quartiles_cm⁻¹": [330, 400, 450]}, {"axis": "-0.33 -0.87 0.36", "force_constant_eV/Å²": 14.6, "own_wavenumber_cm⁻¹": 532, "quartiles_cm⁻¹": [480, 560, 600]}, {"axis": "0.69 0.03 0.72", "force_constant_eV/Å²": 8.77, "own_wavenumber_cm⁻¹": 413, "quartiles_cm⁻¹": [360, 390, 420]}]}], "bonds_by_method_Å": {"H#2···O#7": {"r²SCAN": 2.181, "HSE06": 2.183, "PBEsol": 2.158, "RPBE": 2.161}, "N#1–H#2": {"r²SCAN": 1.032, "HSE06": 1.03, "PBEsol": 1.047, "RPBE": 1.038}}, "host_crystal": {"primitive_cell_Å": ["5.3045 5.3045 5.3045", "5.3045 -5.3045 -5.3045", "-5.3045 5.3045 -5.3045"], "supercell_matrices": {"80 sites": [[1, 0, 1], [0, 1, 1], [-1, -1, 0]]}}, "run_times": ["r²SCAN relaxation, force constants and local modes, in VASP, in the small cell (81 atoms): 3,440 s on 16 vCPUs (AMD EPYC).", "HSE06 relaxation and displacements, in VASP, in the small cell (81 atoms): 2,449 s on 32 vCPUs (AMD EPYC).", "PBEsol relaxation and displacements, in VASP, in the small cell (81 atoms): 487 s on 16 vCPUs (Intel Xeon).", "RPBE relaxation and displacements, in VASP, in the small cell (81 atoms): 445 s on 16 vCPUs (AMD EPYC).", "r²SCAN single point at another spin, in VASP, in the small cell (81 atoms): 379 s on 16 vCPUs (AMD EPYC)."]}